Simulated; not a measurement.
{"material": "P2₁/m Nb₂Se₃(10-1) on Cmcm MgTi₂O₅(110)", "family": "metals on semiconductors and insulators", "design": {"substrate": "MgTi2O5", "film": "Nb2Se3", "fit": 1}, "method": "One abrupt interface between two stoichiometric slabs in vacuum, at 0 K, with the film strained to the substrate. Indices are on the axes of each space group's standard setting. Each crystal was relaxed beforehand in r²SCAN+rVV10 in VASP. The learned potential PET-MAD ranked its faces and endings, and with D3 chose the arrangement, and but for magnetic metals and some other magnets set the film's thinning and inner displacements and each slab's far face, which DFT holds as they are. r²SCAN+rVV10 in our DFT code (PAW, 480 eV, dipole correction) relaxed up to 6 Å on each side of the interface, and the same atoms of each slab alone, for up to three pairs of endings. The values are those of the pair with the highest work of separation less the cost of its two cuts, which is the potential's less what the bare slabs gain in DFT. Band edges are those of the unstrained bulk crystals in HSE06, plus any spin–orbit shift from r²SCAN in VASP, lined up by the atoms' potentials in each slab's middle, and followed to the interface along any field there.", "check_against_measurements": {"summary": "The barriers were compared with published measurements on 249 pairs, whatever face was measured and with a pair's two barriers related by its measured gap, and were 0.45 eV off for electrons and 0.53 for holes (root mean square), with the largest misses on wide gaps. Their differences between two substrates under one metal beat predicting none, though for electrons only narrowly without the gaps of over 5 eV, but those between two metals on one substrate didn't: they were 0.44 eV off against 0.38, though 70% of those measured at 0.2 eV or more had the right sign. The works were compared with those of 62 pairs, mostly from liquid drops on ceramics or glass and then raised by 28% (the median by which the solid metals' calculated surface energies exceed their liquids' measured surface tensions), and were 0.76 J/m² too high on average, most of all on nitrides, SiC and diamond, and their differences were worse than predicting none (1.04 against 0.54 J/m²). The dipole is unchecked. Where two metals' barriers were calculated to differ by 0.65 eV or more, the measured difference was typically a third of that, so a ranking of metals is the calculation's, and may not hold in real contacts. The 25 electron barriers that were calculated at 0.6 eV or less, with 1.5 eV or more for holes, were 0.5 eV too low on average. About a fifth of the library was added after this comparison: most of its magnets, ordered alloys and semimetals, every crystal of over 24 atoms, and those with Pr, Nd or a noble gas. Eleven electron barriers with those metals, seven of them Cr's, were then 0.77 eV off, or 0.43 without Cr on BN, which was 2.2 eV too low. Three more were stopped unfinished.", "properties": {"electron barrier": {"bar": "missed, with an error in a change of substrate of 0.63 eV, against a bar of 0.40 and 1.31 for predicting no change", "least_change_taken_as_resolved": "0.65 eV"}, "hole barrier": {"bar": "missed, with an error in a change of substrate of 0.80 eV, against a bar of 0.40 and 1.71 for predicting no change", "least_change_taken_as_resolved": "0.8 eV"}}, "failed": {"a barrier's change between two metals on one substrate": "an error of 0.44 eV, against a bar of 0.40 and 0.38 for predicting no change", "work of separation": "an error in a change of 1.04 J/m², against a bar of 0.45 and 0.54 for predicting no change"}}, "known_limit": "Against measurements of liquid metals on crystals with a gap, this method's works of separation did worse than predicting no change. They are those of ideal, clean faces, and can be many times the measured ones, above all on diamond, SiC and nitrides. Our DFT code often warns that a k-mesh, which is shifted off Γ, lacks the crystal's symmetry. For 107 bulk crystals with that warning, the HSE06 gaps were within 0.1 eV of VASP's. Its effect on the slabs is untested.", "warnings": ["Nothing tests how far the two crystals would react in time, or whether this interface could be grown. Other faces, endings or oxygen contents can give very different values."], "substrate": {"formula": "MgTi2O5", "space_group": "Cmcm", "lattice_lengths_A": [3.732, 9.705, 9.969], "face": "(110)", "cells_in_the_ending": 1, "outer_planes_before_relaxing": "O₂, MgTi₂O at 0.5 Å, O₂ at 0.9 Å, O₂ at 1.3 Å", "on_the_relaxed_bare_face": "each element's outermost atom lies at a depth of 0.0 Å for O, 0.4 Å for Mg and 0.7 Å for Ti", "hse06_gap_eV": 4.45, "r2scan_rvv10_gap_without_spin_orbit_coupling_eV": 3.23, "spin_orbit_coupling_included": false, "bare_ionisation_energy_eV": 7.73, "bare_electron_affinity_eV": 3.28}, "film": {"formula": "Nb2Se3", "space_group": "P2_1/m", "lattice_lengths_A": [6.554, 3.453, 9.237], "face": "(10-1)", "cells_in_the_ending": 1, "outer_planes_before_relaxing": "Se₂, NbSe at 0.6 Å, Nb₂ at 1.8 Å, NbSe at 3.1 Å", "on_the_relaxed_bare_face": "each element's outermost atom lies at a depth of 0.0 Å for Se and 1.0 Å for Nb", "note": "The lattice lengths are the unstrained crystal's, and the bare levels the strained film's.", "bare_work_function_eV": 4.88}, "fit": "3 cells of Nb₂Se₃(10-1) on 2 of MgTi₂O₅(110), with [101] along [001], in 103.7 Å² and 252 atoms; the film is strained by +0.4% and +0.1% in the plane and +0.1% along its normal", "values": {"electron_barrier_eV": 1.51, "hole_barrier_eV": 2.94, "work_of_separation_J_per_m2": 0.52, "shortest_distance_across_A": 2.45, "interface_dipole_eV": 0.09}, "standard_errors": {}, "definitions": {"electron_barrier_eV": "The substrate's conduction edge less the Fermi level.", "hole_barrier_eV": "The Fermi level less the substrate's valence edge.", "work_of_separation_J_per_m2": "The energy to part the interface into two relaxed slabs, with the film still strained.", "shortest_distance_across_A": "The shortest distance between an atom of the substrate and one of the film.", "interface_dipole_eV": "How far joining raises the film's levels against the substrate's, from where a common vacuum level puts them."}, "search": ["the learned potential PET-MAD, with D3's dispersion, relaxed 32 placings, and has a work of separation of 0.59 J/m² for this one", "MgTi₂O₅ ends, before relaxing and in one cell of its face, in O₂, MgTi₂O at 0.5 Å, O₂ at 0.9 Å, O₂ at 1.3 Å", "Nb₂Se₃ ends, before relaxing and in one cell of its face, in Se₂, NbSe at 0.6 Å, Nb₂ at 1.8 Å, NbSe at 3.1 Å"], "other_endings": [], "bonding": "shortest distance across 2.45 Å (Nb–O, the film's atom first); contacts within 1.17 times their covalent radii and 0.7 Å of both atoms' shortest: Nb–O 1.9 per nm² at 2.45–2.47 Å, Se–Ti 3.9 per nm² at 2.76–2.94 Å, Se–Mg 1.0 per nm² at 2.80 Å", "structure": {"cell_A": [[0.0, 9.969, 0.0], [-10.398, 0.0, 0.0], [0.0, 0.0, 44.8]], "symbols": "O O O Mg Ti Ti O O O O Ti Ti Mg O O O O O O Mg Ti Ti O O O O Ti Ti Mg O O O O O O Mg Ti Ti O O O O Ti Ti Mg O O O O O O Mg Ti Ti O O O O Ti Ti Mg O O O O O O Mg Ti Ti O O O O Ti Ti Mg O O O O O O Mg Ti Ti O O O O Ti Ti Mg O O O O O O Mg Ti Ti O O O O Ti Ti Mg O O O O O O Mg Ti Ti O O O O Ti Ti Mg O O O O O O Mg Ti Ti O O O O Ti Ti Mg O O O O O O Mg Ti Ti O O O O Ti Ti Mg O O O O O O Mg Ti Ti O O O O Ti Ti Mg O O O O O O Mg Ti Ti O O O O Ti Ti Mg O O O Se Se Se Nb Nb Nb Nb Se Se Se Se Se Se Nb Nb Nb Nb Se Se Se Se Se Se Nb Nb Nb Nb Se Se Se Se Se Se Nb Nb Nb Nb Se Se Se Se Se Se Nb Nb Nb Nb Se Se Se Se Se Se Nb Nb Nb Nb Se Se Se", "substrate_atoms": 192, "positions_from_the_learned_potential_A": [[-1.15, 9.41, 6.96], [-1.15, 5.54, 6.96], [-0.3, 2.49, 7.18], [-0.23, 7.48, 7.36], [-4.99, 4.3, 7.64], [-4.99, 0.69, 7.64], [-4.01, 8.85, 7.62], [-4.01, 6.1, 7.62], [-3.25, 1.11, 8.16], [-3.25, 3.88, 8.16], [-2.43, 5.63, 8.35], [-2.43, 9.32, 8.35], [-1.96, 2.49, 8.7], [-1.7, 7.48, 8.74], [-0.78, 0.7, 9.15], [-0.78, 4.29, 9.15], [-2.67, 9.38, 10.38], [-2.67, 5.58, 10.38], [-1.83, 2.49, 10.74], [-1.64, 7.48, 10.77], [-1.06, 4.32, 11.08], [-1.06, 0.66, 11.08], [-0.26, 8.84, 11.32], [-0.26, 6.11, 11.32], [-4.63, 1.13, 11.71], [-4.63, 3.86, 11.71], [-3.83, 5.65, 11.95], [-3.83, 9.3, 11.95], [-3.26, 2.49, 12.17], [-3.07, 7.48, 12.24], [-2.2, 0.62, 12.57], [-2.2, 4.36, 12.57], [-4.02, 9.35, 13.87], [-4.02, 5.61, 13.87], [-3.16, 2.49, 14.21], [-2.96, 7.48, 14.28], [-2.39, 4.32, 14.5], [-2.39, 0.67, 14.5], [-1.61, 8.84, 14.8], [-1.61, 6.12, 14.8], [-0.76, 1.13, 15.13], [-0.76, 3.85, 15.13], [-5.17, 5.65, 15.43], [-5.17, 9.3, 15.43], [-4.6, 2.49, 15.65], [-4.41, 7.48, 15.72], [-3.54, 0.62, 16.06], [-3.54, 4.36, 16.06], [-0.16, 9.35, 17.36], [-0.16, 5.61, 17.36], [-4.5, 2.49, 17.69], [-4.3, 7.48, 17.76], [-3.73, 4.32, 17.98], [-3.73, 0.67, 17.98], [-2.95, 8.84, 18.28], [-2.95, 6.12, 18.28], [-2.09, 1.13, 18.61], [-2.09, 3.85, 18.61], [-1.31, 5.65, 18.91], [-1.31, 9.3, 18.91], [-0.74, 2.49, 19.13], [-0.55, 7.48, 19.21], [-4.88, 0.62, 19.54], [-4.88, 4.36, 19.54], [-1.5, 9.35, 20.84], [-1.5, 5.61, 20.84], [-0.64, 2.49, 21.17], [-0.44, 7.48, 21.25], [-5.06, 4.34, 21.49], [-5.08, 0.7, 21.47], [-4.28, 8.84, 21.72], [-4.26, 6.11, 21.8], [-3.45, 1.14, 22.11], [-3.43, 3.85, 22.12], [-2.6, 5.62, 22.4], [-2.67, 9.31, 22.32], [-2.05, 2.53, 22.64], [-1.88, 7.46, 22.7], [-1.06, 0.66, 23.01], [-0.97, 4.39, 23.07], [-2.91, 9.32, 24.23], [-2.79, 5.53, 24.4], [-1.95, 2.63, 24.69], [-1.73, 7.45, 24.71], [-1.32, 4.31, 25.26], [-1.26, 0.65, 24.96], [-0.47, 8.89, 25.21], [-0.37, 6.07, 25.22], [-4.91, 1.13, 25.7], [-4.81, 3.85, 25.55], [-4.03, 5.73, 25.81], [-3.94, 9.32, 25.75], [-3.5, 2.46, 26.03], [-3.35, 7.48, 26.02], [-2.52, 0.69, 26.3], [-2.62, 4.3, 26.68], [-6.35, 9.41, 6.96], [-6.35, 5.54, 6.96], [-5.5, 2.49, 7.18], [-5.43, 7.48, 7.36], [-10.19, 4.3, 7.64], [-10.19, 0.69, 7.64], [-9.21, 8.85, 7.62], [-9.21, 6.1, 7.62], [-8.45, 1.11, 8.16], [-8.45, 3.88, 8.16], [-7.63, 5.63, 8.35], [-7.63, 9.32, 8.35], [-7.16, 2.49, 8.7], [-6.89, 7.48, 8.74], [-5.97, 0.7, 9.15], [-5.97, 4.29, 9.15], [-7.87, 9.38, 10.38], [-7.87, 5.58, 10.38], [-7.03, 2.49, 10.74], [-6.84, 7.48, 10.77], [-6.26, 4.32, 11.08], [-6.26, 0.66, 11.08], [-5.46, 8.84, 11.32], [-5.46, 6.11, 11.32], [-9.83, 1.13, 11.71], [-9.83, 3.86, 11.71], [-9.03, 5.65, 11.95], [-9.03, 9.3, 11.95], [-8.46, 2.49, 12.17], [-8.26, 7.48, 12.24], [-7.4, 0.62, 12.57], [-7.4, 4.36, 12.57], [-9.22, 9.35, 13.87], [-9.22, 5.61, 13.87], [-8.36, 2.49, 14.21], [-8.16, 7.48, 14.28], [-7.59, 4.32, 14.5], [-7.59, 0.67, 14.5], [-6.81, 8.84, 14.8], [-6.81, 6.12, 14.8], [-5.95, 1.13, 15.13], [-5.95, 3.85, 15.13], [-10.37, 5.65, 15.43], [-10.37, 9.3, 15.43], [-9.8, 2.49, 15.65], [-9.6, 7.48, 15.72], [-8.74, 0.62, 16.06], [-8.74, 4.36, 16.06], [-5.36, 9.35, 17.36], [-5.36, 5.61, 17.36], [-9.69, 2.49, 17.69], [-9.5, 7.48, 17.76], [-8.93, 4.32, 17.98], [-8.93, 0.67, 17.98], [-8.14, 8.84, 18.28], [-8.14, 6.12, 18.28], [-7.29, 1.13, 18.61], [-7.29, 3.85, 18.61], [-6.51, 5.65, 18.91], [-6.51, 9.3, 18.91], [-5.94, 2.49, 19.13], [-5.74, 7.48, 19.21], [-10.08, 0.62, 19.54], [-10.08, 4.36, 19.54], [-6.7, 9.35, 20.84], [-6.7, 5.61, 20.84], [-5.83, 2.49, 21.17], [-5.64, 7.48, 21.25], [-10.28, 4.33, 21.51], [-10.29, 0.7, 21.46], [-9.5, 8.84, 21.73], [-9.47, 6.12, 21.77], [-8.65, 1.13, 22.06], [-8.64, 3.85, 22.09], [-7.83, 5.63, 22.37], [-7.87, 9.31, 22.31], [-7.29, 2.5, 22.59], [-7.1, 7.45, 22.7], [-6.23, 0.64, 23.01], [-6.23, 4.38, 23.02], [-8.1, 9.36, 24.21], [-8.11, 5.48, 24.4], [-7.28, 2.53, 24.6], [-6.96, 7.5, 24.69], [-6.46, 4.25, 25.03], [-6.49, 0.67, 24.96], [-5.65, 8.87, 25.21], [-5.67, 6.1, 25.21], [-10.07, 1.22, 25.61], [-10.15, 4.01, 26.4], [-9.13, 5.76, 25.91], [-9.14, 9.38, 25.73], [-8.67, 2.54, 26.09], [-8.55, 7.56, 26.02], [-7.76, 0.65, 26.33], [-7.42, 4.2, 26.68], [-3.24, 8.31, 37.7], [-4.97, 5.03, 37.84], [-3.24, 2.04, 37.34], [-4.97, 0.2, 36.87], [-4.97, 6.91, 36.13], [-3.24, 4.49, 36.0], [-3.24, 1.24, 34.83], [-4.97, 9.32, 34.54], [-3.24, 6.38, 34.33], [-4.97, 3.25, 34.19], [-3.25, 1.12, 31.89], [-4.92, 7.9, 31.76], [-3.22, 4.91, 31.42], [-4.95, 3.08, 31.1], [-5.19, 9.88, 30.21], [-3.08, 7.28, 30.05], [-3.03, 4.1, 28.98], [-4.98, 2.3, 28.65], [-3.34, 9.2, 28.5], [-4.92, 5.95, 28.42], [-6.7, 8.31, 37.7], [-8.44, 5.03, 37.84], [-6.7, 2.04, 37.34], [-8.43, 0.2, 36.87], [-8.44, 6.91, 36.13], [-6.71, 4.49, 36.0], [-6.71, 1.24, 34.83], [-8.44, 9.32, 34.54], [-6.71, 6.38, 34.33], [-8.44, 3.25, 34.19], [-6.71, 1.17, 31.96], [-8.43, 7.84, 31.84], [-6.68, 4.93, 31.35], [-8.46, 3.12, 31.17], [-8.26, 9.77, 30.2], [-6.7, 7.34, 30.08], [-6.88, 4.09, 28.9], [-8.45, 2.1, 28.83], [-6.66, 9.1, 28.32], [-8.54, 6.08, 28.54], [-10.17, 8.31, 37.7], [-1.51, 5.03, 37.84], [-10.17, 2.04, 37.34], [-1.5, 0.2, 36.87], [-1.51, 6.91, 36.13], [-10.18, 4.49, 36.0], [-10.17, 1.24, 34.83], [-1.51, 9.32, 34.54], [-10.17, 6.38, 34.33], [-1.5, 3.25, 34.19], [-10.15, 1.09, 31.9], [-1.52, 7.92, 31.91], [-10.2, 4.95, 31.44], [-1.49, 3.06, 31.17], [-1.47, 9.76, 30.14], [-10.27, 7.38, 30.1], [-10.2, 4.03, 29.03], [-1.47, 2.11, 28.76], [-10.09, 9.21, 28.39], [-1.41, 6.13, 28.44]], "relaxed_positions_A": [[-1.15, 9.41, 6.96], [-1.15, 5.54, 6.96], [-0.3, 2.49, 7.18], [-0.23, 7.48, 7.36], [-4.99, 4.3, 7.64], [-4.99, 0.69, 7.64], [-4.01, 8.85, 7.62], [-4.01, 6.1, 7.62], [-3.25, 1.11, 8.16], [-3.25, 3.88, 8.16], [-2.43, 5.63, 8.35], [-2.43, 9.32, 8.35], [-1.96, 2.49, 8.7], [-1.7, 7.48, 8.74], [-0.78, 0.7, 9.15], [-0.78, 4.29, 9.15], [-2.67, 9.38, 10.38], [-2.67, 5.58, 10.38], [-1.83, 2.49, 10.74], [-1.64, 7.48, 10.77], [-1.06, 4.32, 11.08], [-1.06, 0.66, 11.08], [-0.26, 8.84, 11.32], [-0.26, 6.11, 11.32], [-4.63, 1.13, 11.71], [-4.63, 3.86, 11.71], [-3.83, 5.65, 11.95], [-3.83, 9.3, 11.95], [-3.26, 2.49, 12.17], [-3.07, 7.48, 12.24], [-2.2, 0.62, 12.57], [-2.2, 4.36, 12.57], [-4.02, 9.35, 13.87], [-4.02, 5.61, 13.87], [-3.16, 2.49, 14.21], [-2.96, 7.48, 14.28], [-2.39, 4.32, 14.5], [-2.39, 0.67, 14.5], [-1.61, 8.84, 14.8], [-1.61, 6.12, 14.8], [-0.76, 1.13, 15.13], [-0.76, 3.85, 15.13], [-5.17, 5.65, 15.43], [-5.17, 9.3, 15.43], [-4.6, 2.49, 15.65], [-4.41, 7.48, 15.72], [-3.54, 0.62, 16.06], [-3.54, 4.36, 16.06], [-0.16, 9.35, 17.36], [-0.16, 5.61, 17.36], [-4.5, 2.49, 17.69], [-4.3, 7.48, 17.76], [-3.73, 4.32, 17.98], [-3.73, 0.67, 17.98], [-2.95, 8.84, 18.28], [-2.95, 6.12, 18.28], [-2.09, 1.13, 18.61], [-2.09, 3.85, 18.61], [-1.31, 5.65, 18.91], [-1.31, 9.3, 18.91], [-0.74, 2.49, 19.13], [-0.55, 7.48, 19.21], [-4.88, 0.62, 19.54], [-4.88, 4.36, 19.54], [-1.5, 9.35, 20.84], [-1.5, 5.61, 20.84], [-0.64, 2.49, 21.17], [-0.44, 7.48, 21.25], [-5.07, 4.33, 21.5], [-5.08, 0.7, 21.48], [-4.28, 8.85, 21.71], [-4.26, 6.12, 21.79], [-3.45, 1.14, 22.11], [-3.43, 3.86, 22.13], [-2.62, 5.63, 22.39], [-2.67, 9.31, 22.33], [-2.06, 2.52, 22.65], [-1.89, 7.47, 22.69], [-1.05, 0.65, 23.02], [-0.98, 4.39, 23.08], [-2.93, 9.31, 24.24], [-2.81, 5.57, 24.38], [-1.96, 2.61, 24.7], [-1.75, 7.47, 24.71], [-1.3, 4.32, 25.22], [-1.25, 0.66, 24.98], [-0.46, 8.89, 25.2], [-0.38, 6.1, 25.23], [-4.89, 1.13, 25.74], [-4.8, 3.86, 25.6], [-4.01, 5.72, 25.82], [-3.92, 9.31, 25.76], [-3.48, 2.46, 26.05], [-3.35, 7.5, 26.08], [-2.51, 0.65, 26.33], [-2.59, 4.35, 26.66], [-6.35, 9.41, 6.96], [-6.35, 5.54, 6.96], [-5.5, 2.49, 7.18], [-5.43, 7.48, 7.36], [-10.19, 4.3, 7.64], [-10.19, 0.69, 7.64], [-9.21, 8.85, 7.62], [-9.21, 6.1, 7.62], [-8.45, 1.11, 8.16], [-8.45, 3.88, 8.16], [-7.63, 5.63, 8.35], [-7.63, 9.32, 8.35], [-7.16, 2.49, 8.7], [-6.89, 7.48, 8.74], [-5.97, 0.7, 9.15], [-5.97, 4.29, 9.15], [-7.87, 9.38, 10.38], [-7.87, 5.58, 10.38], [-7.03, 2.49, 10.74], [-6.84, 7.48, 10.77], [-6.26, 4.32, 11.08], [-6.26, 0.66, 11.08], [-5.46, 8.84, 11.32], [-5.46, 6.11, 11.32], [-9.83, 1.13, 11.71], [-9.83, 3.86, 11.71], [-9.03, 5.65, 11.95], [-9.03, 9.3, 11.95], [-8.46, 2.49, 12.17], [-8.26, 7.48, 12.24], [-7.4, 0.62, 12.57], [-7.4, 4.36, 12.57], [-9.22, 9.35, 13.87], [-9.22, 5.61, 13.87], [-8.36, 2.49, 14.21], [-8.16, 7.48, 14.28], [-7.59, 4.32, 14.5], [-7.59, 0.67, 14.5], [-6.81, 8.84, 14.8], [-6.81, 6.12, 14.8], [-5.95, 1.13, 15.13], [-5.95, 3.85, 15.13], [-10.37, 5.65, 15.43], [-10.37, 9.3, 15.43], [-9.8, 2.49, 15.65], [-9.6, 7.48, 15.72], [-8.74, 0.62, 16.06], [-8.74, 4.36, 16.06], [-5.36, 9.35, 17.36], [-5.36, 5.61, 17.36], [-9.69, 2.49, 17.69], [-9.5, 7.48, 17.76], [-8.93, 4.32, 17.98], [-8.93, 0.67, 17.98], [-8.14, 8.84, 18.28], [-8.14, 6.12, 18.28], [-7.29, 1.13, 18.61], [-7.29, 3.85, 18.61], [-6.51, 5.65, 18.91], [-6.51, 9.3, 18.91], [-5.94, 2.49, 19.13], [-5.74, 7.48, 19.21], [-10.08, 0.62, 19.54], [-10.08, 4.36, 19.54], [-6.7, 9.35, 20.84], [-6.7, 5.61, 20.84], [-5.83, 2.49, 21.17], [-5.64, 7.48, 21.25], [-10.28, 4.33, 21.52], [-10.29, 0.69, 21.47], [-9.49, 8.84, 21.73], [-9.46, 6.12, 21.76], [-8.65, 1.13, 22.08], [-8.64, 3.85, 22.1], [-7.83, 5.63, 22.37], [-7.87, 9.32, 22.32], [-7.28, 2.5, 22.61], [-7.11, 7.45, 22.69], [-6.22, 0.63, 23.02], [-6.22, 4.38, 23.02], [-8.09, 9.34, 24.22], [-8.1, 5.51, 24.37], [-7.24, 2.52, 24.62], [-6.95, 7.5, 24.7], [-6.45, 4.26, 25.05], [-6.47, 0.66, 24.99], [-5.64, 8.87, 25.21], [-5.65, 6.11, 25.2], [-10.05, 1.2, 25.62], [-10.12, 3.98, 26.22], [-9.13, 5.75, 25.87], [-9.14, 9.36, 25.73], [-8.64, 2.52, 26.1], [-8.55, 7.55, 26.03], [-7.74, 0.62, 26.36], [-7.45, 4.26, 26.65], [-3.23, 8.33, 37.82], [-4.97, 5.05, 37.96], [-3.24, 2.06, 37.47], [-4.97, 0.22, 37.0], [-4.97, 6.93, 36.25], [-3.24, 4.51, 36.12], [-3.24, 1.26, 34.95], [-4.97, 9.34, 34.66], [-3.24, 6.4, 34.46], [-4.97, 3.27, 34.31], [-3.25, 1.16, 31.93], [-4.94, 7.96, 31.75], [-3.21, 4.93, 31.5], [-4.96, 3.1, 31.18], [-5.25, 9.99, 30.28], [-3.02, 7.26, 30.11], [-3.08, 4.12, 29.05], [-4.99, 2.3, 28.71], [-3.29, 9.23, 28.64], [-4.92, 5.99, 28.46], [-6.7, 8.33, 37.82], [-8.44, 5.05, 37.96], [-6.7, 2.06, 37.47], [-8.43, 0.22, 37.0], [-8.44, 6.93, 36.25], [-6.71, 4.51, 36.12], [-6.7, 1.26, 34.95], [-8.44, 9.34, 34.66], [-6.7, 6.4, 34.46], [-8.43, 3.27, 34.31], [-6.72, 1.19, 32.05], [-8.43, 7.92, 31.99], [-6.69, 4.96, 31.5], [-8.45, 3.13, 31.26], [-8.33, 9.84, 30.3], [-6.84, 7.3, 30.16], [-6.82, 4.13, 29.03], [-8.45, 2.17, 28.87], [-6.7, 9.1, 28.42], [-8.53, 6.06, 28.54], [-10.17, 8.33, 37.82], [-1.51, 5.05, 37.96], [-10.17, 2.06, 37.47], [-1.5, 0.22, 37.0], [-1.51, 6.93, 36.25], [-10.17, 4.51, 36.12], [-10.17, 1.26, 34.95], [-1.51, 9.34, 34.66], [-10.17, 6.4, 34.46], [-1.5, 3.27, 34.31], [-10.16, 1.13, 32.01], [-1.46, 7.96, 31.95], [-10.17, 4.97, 31.59], [-1.47, 3.09, 31.24], [-1.33, 9.83, 30.21], [-10.15, 7.35, 30.16], [-10.18, 4.07, 29.18], [-1.45, 2.17, 28.8], [-10.06, 9.2, 28.42], [-1.39, 6.12, 28.5]], "largest_force_eV_per_A": 0.052}, "run_times": ["structure search with the learned potential PET-MAD and D3 (252 atoms): 533 s on 16 vCPUs (Intel Xeon).", "r²SCAN+rVV10 potentials and edges of a bulk crystal in our DFT code (16 atoms): 15 s on 16 vCPUs (Intel Xeon).", "HSE06 band edges of a bulk crystal in our DFT code (16 atoms): 21 s on 16 vCPUs (Intel Xeon).", "r²SCAN+rVV10 relaxation of a slab in our DFT code, 3 runs (60 to 252 atoms): 117 to 1,600 s each on 16 vCPUs (AMD EPYC).", "r²SCAN+rVV10 single point of a slab in our DFT code (252 atoms): 524 s on 60 vCPUs (AMD EPYC).", "r²SCAN+rVV10 single point of a slab in our DFT code, 2 runs (60 to 192 atoms): 59 to 411 s each on 16 vCPUs (AMD EPYC, Intel Xeon)."]}